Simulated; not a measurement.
{"formula": "La2Pd9Al16", "space_group": "Immm", "property": "orbital make-up of the electronic states", "method": {"name": "r²SCAN, with Löwdin's projections of the states", "program": "our DFT code", "known_error": "In our tests on 61 crystals, our DFT code and VASP agreed within 0.05 eV on a centre and 1 point on a share nine times in ten, but another choice of orbitals often changes a share by 10 to 60% of itself, and typically moves a centre by 0.1 eV, or by 0.3 for an early metal's d and 0.7 for a metal's p."}, "notes": ["Our DFT code projects the states on free atoms' orbitals, made orthogonal by Löwdin's method, and our own script averages over energy, so counts and shares are approximate.", "A shell's centre is the mean energy of the middle 80% of its filled states, over all its element's atoms, and its marks are the means around their 10% and 90% points. Its count includes its share of the bonds, so a formally empty shell has one too.", "Energies are from the Fermi level, and states are counted down to −12 eV, or −17 for La 5d and Al 3p. A shell may have gaps between its marks, so its centre is a mean and needn't be a level. Weight in a distant band can pull a mark far out, and the centre too.", "Densities of states are of both spins, and are converged to about 5%, except beside narrow peaks and in dips. Those at the Fermi level are averaged over about 0.1 eV, so beside a steep edge they take in its tail.", "The rest of the states lies in shells that aren't named, such as most elements' outer s, or in no orbital, as between the atoms. Most metals' empty p shells aren't projected on, so their neighbours' counts and shares take in part of that weight.", "The d shell of La is wide enough to take in part of the neighbours' states, so its weight in the filled states and at the Fermi level can be too high.", "The f shell of La is empty in the free atom, so its count is mixed in from other states, and its weight in the filled states and at the Fermi level depends much on the projection."], "structure": {"cell": {"a": 4.199, "b": 11.779, "c": 18.408}, "sites": [["La", "4i", 0, 0, 0.23], ["Pd", "2a", 0, 0, 0], ["Pd", "4h", 0, 0.2639, 0.5], ["Pd", "4j", 0.5, 0, 0.3785], ["Pd", "8l", 0, 0.3125, 0.3402], ["Al", "4g", 0, 0.3824, 0], ["Al", "4j", 0.5, 0, 0.0853], ["Al", "8l", 0, 0.1198, 0.3957], ["Al", "8l", 0, 0.1724, 0.0805], ["Al", "8l", 0, 0.3055, 0.2033]], "relaxed_in": "r²SCAN", "starting_structure": "a guess, made by putting other elements into another crystal's structure, and relaxing or resizing it with learned potentials"}, "values": {"filled_shells": {"La 5d": {"electrons_per_atom": 2.2, "centre_eV": -2.29, "lower_mark_eV": -6.1, "upper_mark_eV": -0.3}, "La 4f": {"electrons_per_atom": 0.2, "centre_eV": -1.81, "lower_mark_eV": -4.9, "upper_mark_eV": -0.2}, "Pd 4d": {"electrons_per_atom": 9.3, "centre_eV": -4.22, "lower_mark_eV": -5.7, "upper_mark_eV": -2.7}, "Al 3p": {"electrons_per_atom": 2.1, "centre_eV": -3.65, "lower_mark_eV": -7.6, "upper_mark_eV": -0.7}}, "states_at_the_fermi_level_per_eV_per_atom": 0.26, "mean_states_per_eV_per_atom_in_ranges_from_the_fermi_level": {"−1.5 to 0 eV": 0.39, "−0.3 to 0 eV": 0.3, "0 to 0.3 eV": 0.25, "0 to 1.5 eV": 0.24}, "shares_at_the_fermi_level_percent": {"Al 3p": 51, "La 5d": 16, "Pd 4d": 16, "La 4f": 2, "the rest": 15}, "states_at_the_fermi_level_per_eV_per_atom_of_its_element": {"La 5d": 0.55, "La 4f": 0.07, "Pd 4d": 0.12, "Al 3p": 0.22}}, "ground_state": {"method": "r²SCAN", "program": "our DFT code", "energy_above_hull_meV_per_atom": 0, "magnetic_order": "none"}, "notes_on_the_results": {"notes": ["Within 1.5 eV of the Fermi level the density of states, per eV and atom and averaged over about 0.1 eV, is highest (0.46) at −1.35 eV. Within 1.5 eV of the Fermi level it is lowest (0.18) at +1.30 eV."]}, "run_times": {"this_property": ["Our DFT code, r²SCAN single point with density of states (27 atoms, 9×9×9 k-mesh, 17×17×17 k-mesh for the density of states): 5.8 min on 16 vCPUs (AMD EPYC)."]}}